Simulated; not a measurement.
{"formula": "NaGd(SeO4)2", "space_group": "P-1", "property": "Bader charges", "method": {"name": "r²SCAN, with Bader's analysis of the density", "program": "our DFT code", "known_error": "In our tests on over 100 crystals, our DFT code's and VASP's mean charges of an element differed by 0.01 e in the median, and by about 0.3 e at most, in perchlorates, where our DFT code's match a calculation with all the electrons."}, "notes": ["Sites are numbered by element in the order of the structure's list, and are given only where an element's atoms differ by 0.05 e or more.", "A Bader charge is not an oxidation state: in a salt it's usually smaller, and in an alloy it also counts how the atoms share the space.", "Our own script averages the atoms' charges, and gives any maximum of the density on a bond between two like atoms of a non-metal or metalloid to those atoms.", "The remaining notes are on the crystal's structure and ground state.", "The gap in r²SCAN is typically 20 to 30% too narrow, by our tests.", "r²SCAN can choose the wrong magnetic order, or give one to a crystal that really has none."], "caution": "The crystal's structure or ground state is in some doubt; see the notes after the results.", "values": {"mean_charges_e": {"Na": 0.91, "Gd": 2.31, "Se": 2.99, "O": -1.15}, "charges_of_unlike_sites_e": {"Se1": 2.95, "Se2": 3.03, "O1": -1.15, "O2": -1.14, "O3": -1.11, "O4": -1.16, "O5": -1.15, "O6": -1.18, "O7": -1.17, "O8": -1.15}, "mean_basin_volumes_Å3": {"Na": 9.0, "Gd": 14.2, "Se": 8.1, "O": 15.4}}, "structure": {"cell": {"a": 6.567, "b": 6.985, "c": 7.245, "alpha": 80.31, "beta": 83.49, "gamma": 89.48}, "sites": [["Na", "2i", 0.072, 0.1901, 0.2262], ["Gd", "2i", 0.3499, 0.6917, 0.3073], ["Se", "2i", 0.133, 0.3123, 0.7174], ["Se", "2i", 0.4301, 0.7834, 0.7907], ["O", "2i", 0.0085, 0.8549, 0.3452], ["O", "2i", 0.0362, 0.5135, 0.2706], ["O", "2i", 0.2469, 0.2382, 0.9043], ["O", "2i", 0.2841, 0.7852, 0.6206], ["O", "2i", 0.2787, 0.7895, 0.9865], ["O", "2i", 0.3288, 0.3851, 0.5537], ["O", "2i", 0.4115, 0.0292, 0.2595], ["O", "2i", 0.4291, 0.4112, 0.1838]], "relaxed_in": "r²SCAN", "starting_structure": "a guess, made by putting other elements into another crystal's structure, and relaxing or resizing it with learned potentials"}, "ground_state": {"method": "r²SCAN", "program": "our DFT code", "energy_above_hull_meV_per_atom": 0, "magnetic_order": "ferromagnetic", "kind_of_order_is_decided_in_this_method": false}, "notes_on_the_results": {"notes": ["The remaining notes are on the crystal's structure and ground state.", "The magnetic order is undecided, since the lowest states are too close to rank with confidence."]}, "run_times": {"this_property": ["Our DFT code, r²SCAN single point with Bader charges (24 atoms, 120 k-points, spin-polarised): 1.8 min on 16 vCPUs (Intel Xeon)."]}}